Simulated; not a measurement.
{"material": "Cc Cu₂GeS₃(010) on Fdd2 Ba₃P₄(100)", "family": "junctions of semiconductors and insulators", "design": {"substrate": "Ba3P4", "film": "Cu2GeS3", "fit": 1}, "method": "One abrupt interface between two stoichiometric slabs in vacuum, at 0 K, with the film strained to the substrate. Indices are on the axes of each space group's standard setting. Each crystal was relaxed beforehand in r²SCAN+rVV10 in VASP. The learned potential PET-MAD ranked its faces and endings, and with D3 chose the arrangement, and but for magnetic metals and some other magnets set the film's thinning and inner displacements and each slab's far face, which DFT holds as they are. r²SCAN+rVV10 in our DFT code (PAW, 480 eV, dipole correction) relaxed up to 6 Å on each side of the interface, and the same atoms of each slab alone, for up to three pairs of endings. The values are those of the pair with the highest work of separation less the cost of its two cuts, which is the potential's less what the bare slabs gain in DFT. That pair's bare substrate is then looked up in a table, made once beforehand, of the slabs that this library's calculations relaxed for the same cut of that face. The lowest in the same cell and on the same k-mesh is taken, unless one on another mesh, or in a smaller cell that tiles this one, is clearly lower. Any with more paired anions is passed over. The table's slab is run as it stands, in this cell and on this k-mesh, and here it's 0.37 J/m² lower than the search's own. So the work of separation, the substrate's bare levels and the dipole are that slab's. The bare film is the search's own, and may not be its lowest. The field that carries the joined cell's band edges to the interface is still fitted with the search's own slab. Band edges are those of the unstrained bulk crystals in HSE06, plus any spin–orbit shift, lined up by the atoms' potentials in each slab's middle, and followed to the interface along any field there. The spin–orbit shifts of Ba₃P₄ and Cu₂GeS₃ are from r²SCAN in VASP.", "check_against_measurements": {"summary": "The valence offsets were compared with published measurements on 103 pairs, whatever face was measured, and the conduction offsets on 40, many of them derived from measured gaps. They were 0.91 and 0.93 eV off (root mean square). Half of the valence offsets were within 0.38 eV, but 19 missed by over 1 eV, and the worst by 3.9 eV. Sorted afterwards, those with a face that is said to be made neutral by a partly filled plane, or with a warning of a field, did no better than predicting no change, and those with a gap of over 6 eV were about 1.2 eV off. The work and the dipole are unchecked. About a fifth of the library was added after this comparison: most of its magnets, ordered alloys and semimetals, every crystal of over 24 atoms, and those with Pr, Nd or a noble gas.", "properties": {"valence offset": {"bar": "missed, with a mean error in a change of 0.92 eV, against a bar of 0.35 and 1.76 for predicting no change", "least_change_taken_as_resolved": "0.95 eV"}, "conduction offset": {"bar": "missed, with a mean error in a change of 0.70 eV, against a bar of 0.35 and 1.42 for predicting no change", "least_change_taken_as_resolved": "0.95 eV"}}}, "known_limit": "Our DFT code often warns that a k-mesh, which is shifted off Γ, lacks the crystal's symmetry. For 107 bulk crystals with that warning, the HSE06 gaps were within 0.1 eV of VASP's. Its effect on the slabs is untested.", "warnings": ["Nothing tests how far the two crystals would react in time, or whether this interface could be grown. Other faces, endings or oxygen contents can give very different values."], "caution": "Some of these results are doubtful; see the notes after them.", "substrate": {"formula": "Ba3P4", "space_group": "Fdd2", "lattice_lengths_A": [14.824, 18.217, 6.184], "face": "(100)", "cells_in_the_ending": 1, "outer_planes_before_relaxing": "P, P at 1.1 Å, Ba₃ at 2.3 Å (the cut goes through a plane of P₂, and leaves it partly filled, with P)", "on_the_relaxed_bare_face": "each element's outermost atom lies at a depth of 0.0 Å for P and 0.9 Å for Ba", "hse06_gap_eV": 1.07, "r2scan_rvv10_gap_without_spin_orbit_coupling_eV": 0.64, "spin_orbit_coupling_included": true, "bare_ionisation_energy_eV": 3.2, "bare_electron_affinity_eV": 2.13}, "film": {"formula": "Cu2GeS3", "space_group": "Cc", "lattice_lengths_A": [6.401, 11.17, 6.419], "face": "(010)", "cells_in_the_ending": 1, "outer_planes_before_relaxing": "CuGeS₂, Cu₂S₂ at 1.9 Å", "on_the_relaxed_bare_face": "each element's outermost atom lies at a depth of 0.0 Å for S, 0.8 Å for Ge and 0.8 Å for Cu", "note": "The lattice lengths are the unstrained crystal's, and the bare levels the strained film's.", "hse06_gap_eV": 1.23, "r2scan_rvv10_gap_without_spin_orbit_coupling_eV": 0.46, "spin_orbit_coupling_included": true, "bare_ionisation_energy_eV": 5.79, "bare_electron_affinity_eV": 4.56}, "fit": "3 cells of Cu₂GeS₃(010) on 2 of Ba₃P₄(100), with [100] along [001], in 112.7 Å² and 228 atoms; the film is strained by +0.1% and −3.4% in the plane and +1.4% along its normal", "values": {"valence_offset_eV": -0.32, "conduction_offset_eV": -0.16, "work_of_separation_J_per_m2": 0.79, "shortest_distance_across_A": 2.19, "interface_dipole_eV": 2.27, "alignment": "staggered (type II), with the lower conduction edge in Cu₂GeS₃ and the higher valence edge in Ba₃P₄"}, "standard_errors": {"valence_offset_eV": 0.07, "conduction_offset_eV": 0.07, "interface_dipole_eV": 0.07}, "definitions": {"valence_offset_eV": "The film's valence edge less the substrate's.", "conduction_offset_eV": "The film's conduction edge less the substrate's.", "work_of_separation_J_per_m2": "The energy to part the interface into two relaxed slabs, with the film still strained.", "shortest_distance_across_A": "The shortest distance between an atom of the substrate and one of the film.", "interface_dipole_eV": "How far joining raises the film's levels against the substrate's, from where a common vacuum level puts them.", "standard_errors": "Rough allowances for tied endings, a field in a slab, charge in r²SCAN's bands or a semimetal's gap on the k-mesh. They aren't statistical, and leave out the method's own error."}, "search": ["the learned potential PET-MAD, with D3's dispersion, relaxed 32 placings, and has a work of separation of 1.21 J/m² for this one, against its own bare slabs", "Ba₃P₄ ends, before relaxing and in one cell of its face, in P, P at 1.1 Å, Ba₃ at 2.3 Å (the cut goes through a plane of P₂, and leaves it partly filled, with P)", "Cu₂GeS₃ ends, before relaxing and in one cell of its face, in CuGeS₂, Cu₂S₂ at 1.9 Å"], "other_endings": [], "bonding": "shortest distance across 2.19 Å (Cu–P, the film's atom first); contacts within 1.17 times their covalent radii and 0.7 Å of both atoms' shortest: Cu–P 0.9 per nm² at 2.19 Å, S–P 0.9 per nm² at 2.19 Å, Ge–P 0.9 per nm² at 2.25 Å, S–Ba 8.0 per nm² at 2.97–3.56 Å, Cu–Ba 1.8 per nm² at 3.20–3.46 Å, Ge–Ba 2.7 per nm² at 3.36–3.65 Å", "structure": {"cell_A": [[6.184, 0.0, 0.0], [0.0, 18.217, 0.0], [0.0, 0.0, 60.48]], "symbols": "P P Ba Ba Ba P P P P Ba Ba Ba P P P P Ba Ba Ba P P P P Ba Ba Ba P P P P Ba Ba Ba P P P P Ba Ba Ba P P P P Ba Ba Ba P P P P Ba Ba Ba P P P P Ba Ba Ba P P P P Ba Ba Ba P P P P Ba Ba Ba P P P P Ba Ba Ba P P S S Cu Ge S Cu Cu S Ge Cu S S S S Cu Ge S Cu Cu S Ge Cu S S S S Cu Ge S Cu Cu S Ge Cu S S S S Cu Ge S Cu Cu S Ge Cu S S S S Cu Ge S Cu Cu S Ge Cu S S S S Cu Ge S Cu Cu S Ge Cu S S S S Cu Ge S Cu Cu S Ge Cu S S S S Cu Ge S Cu Cu S Ge Cu S S S S Cu Ge S Cu Cu S Ge Cu S S S S Cu Ge S Cu Cu S Ge Cu S S S S Cu Ge S Cu Cu S Ge Cu S S S S Cu Ge S Cu Cu S Ge Cu S S", "substrate_atoms": 84, "positions_from_the_learned_potential_A": [[4.9, 2.94, 7.79], [5.08, 4.74, 8.92], [5.09, 7.51, 10.02], [2.02, 3.93, 9.11], [4.99, 1.71, 10.47], [4.45, 4.7, 11.2], [1.82, 1.35, 11.33], [2.81, 6.13, 11.7], [3.12, 0.0, 12.53], [0.05, 5.98, 13.54], [0.0, 0.0, 13.63], [3.15, 3.08, 13.71], [6.15, 9.05, 14.79], [0.13, 3.16, 15.07], [4.77, 7.72, 15.91], [1.51, 4.5, 16.19], [1.6, 7.63, 17.26], [4.64, 4.55, 17.34], [1.6, 1.48, 17.42], [1.51, 4.61, 18.49], [4.77, 1.39, 18.78], [0.13, 5.95, 19.61], [6.15, 0.06, 19.89], [3.15, 6.03, 20.97], [3.1, 0.0, 21.05], [0.05, 3.08, 21.12], [3.05, 9.05, 22.2], [3.22, 3.16, 22.48], [1.68, 7.72, 23.32], [4.6, 4.5, 23.6], [4.62, 7.62, 24.68], [1.56, 4.51, 24.75], [4.72, 1.48, 24.82], [4.64, 4.54, 25.92], [1.56, 1.57, 26.27], [3.26, 5.81, 27.09], [3.03, 0.07, 27.04], [0.19, 6.08, 28.18], [0.12, 18.05, 28.48], [3.08, 2.98, 28.9], [0.28, 10.12, 29.05], [0.6, 8.33, 30.26], [1.81, 12.05, 7.79], [1.99, 13.85, 8.92], [2.0, 16.62, 10.02], [5.11, 13.04, 9.11], [1.9, 10.82, 10.47], [1.36, 13.8, 11.2], [4.91, 10.46, 11.33], [5.9, 15.24, 11.7], [0.03, 9.11, 12.53], [3.15, 15.08, 13.54], [3.1, 9.11, 13.63], [0.05, 12.19, 13.71], [3.05, 18.16, 14.79], [3.22, 12.27, 15.07], [1.68, 16.82, 15.91], [4.6, 13.61, 16.19], [4.69, 16.74, 17.26], [1.55, 13.66, 17.34], [4.69, 10.59, 17.42], [4.6, 13.72, 18.49], [1.68, 10.5, 18.78], [3.22, 15.06, 19.61], [3.05, 9.16, 19.89], [0.05, 15.14, 20.97], [0.0, 9.11, 21.05], [3.15, 12.19, 21.12], [6.15, 18.16, 22.2], [0.13, 12.27, 22.48], [4.77, 16.82, 23.32], [1.51, 13.61, 23.6], [1.58, 16.73, 24.64], [4.67, 13.5, 24.8], [1.56, 10.56, 24.94], [1.58, 13.66, 25.85], [4.58, 10.52, 26.11], [0.25, 14.92, 27.08], [5.9, 9.16, 27.13], [3.39, 14.99, 28.12], [3.4, 9.26, 28.98], [0.34, 13.38, 30.32], [3.35, 18.04, 29.19], [2.14, 16.6, 30.24], [2.2, 17.03, 52.69], [0.13, 14.05, 52.62], [3.97, 18.06, 51.85], [1.95, 15.01, 51.98], [3.28, 14.0, 50.58], [1.38, 17.78, 50.67], [5.45, 14.73, 50.59], [5.4, 17.03, 50.49], [4.33, 17.69, 48.69], [2.35, 14.83, 48.66], [2.23, 17.09, 48.67], [0.24, 13.95, 48.65], [5.4, 16.98, 46.78], [3.27, 14.03, 46.75], [1.33, 17.84, 46.73], [5.36, 14.65, 46.72], [0.22, 13.99, 44.9], [4.4, 17.81, 44.91], [2.34, 14.77, 44.83], [2.28, 17.03, 44.85], [1.23, 17.69, 43.03], [5.45, 14.81, 43.02], [5.32, 17.06, 42.99], [3.34, 13.94, 42.97], [2.31, 16.98, 41.12], [0.17, 14.03, 41.09], [4.42, 17.84, 41.07], [2.27, 14.65, 41.06], [3.32, 13.99, 39.24], [1.31, 17.81, 39.25], [5.43, 14.77, 39.17], [5.38, 17.03, 39.19], [4.32, 17.69, 37.37], [2.36, 14.81, 37.35], [2.23, 17.06, 37.33], [0.25, 13.94, 37.31], [5.39, 17.02, 35.48], [3.28, 14.04, 35.39], [1.27, 17.94, 35.51], [5.36, 14.69, 35.43], [0.31, 14.07, 33.63], [4.29, 17.8, 33.64], [2.5, 14.82, 33.33], [2.18, 17.06, 33.68], [1.18, 17.83, 31.87], [4.94, 15.18, 32.41], [5.24, 17.22, 31.67], [3.45, 13.87, 31.34], [0.14, 4.89, 52.69], [4.25, 1.91, 52.62], [1.91, 5.92, 51.85], [6.07, 2.87, 51.98], [1.22, 1.86, 50.58], [5.5, 5.64, 50.67], [3.39, 2.59, 50.59], [3.33, 4.89, 50.49], [2.27, 5.54, 48.69], [0.29, 2.68, 48.66], [0.17, 4.94, 48.67], [4.36, 1.8, 48.65], [3.34, 4.84, 46.78], [1.2, 1.88, 46.75], [5.45, 5.7, 46.73], [3.3, 2.51, 46.72], [4.35, 1.85, 44.9], [2.34, 5.67, 44.91], [0.28, 2.63, 44.83], [0.22, 4.88, 44.85], [5.36, 5.54, 43.03], [3.39, 2.66, 43.02], [3.26, 4.92, 42.99], [1.28, 1.8, 42.97], [0.25, 4.84, 41.12], [4.3, 1.88, 41.09], [2.36, 5.7, 41.07], [0.2, 2.51, 41.06], [1.25, 1.85, 39.24], [5.43, 5.67, 39.25], [3.37, 2.63, 39.17], [3.32, 4.88, 39.19], [2.26, 5.54, 37.37], [0.29, 2.66, 37.35], [0.17, 4.92, 37.33], [4.38, 1.8, 37.31], [3.3, 4.84, 35.43], [1.16, 1.95, 35.38], [5.42, 5.69, 35.38], [3.27, 2.52, 35.42], [4.32, 1.86, 33.61], [2.2, 5.44, 33.46], [0.29, 2.69, 33.36], [0.0, 4.93, 33.39], [5.38, 5.28, 31.3], [2.83, 2.86, 32.3], [3.11, 4.9, 31.44], [1.08, 1.82, 31.34], [4.26, 10.96, 52.69], [2.19, 7.98, 52.62], [6.03, 11.99, 51.85], [4.01, 8.94, 51.98], [5.34, 7.93, 50.58], [3.44, 11.71, 50.67], [1.33, 8.66, 50.59], [1.27, 10.96, 50.49], [0.21, 11.61, 48.69], [4.41, 8.76, 48.66], [4.29, 11.02, 48.67], [2.3, 7.88, 48.65], [1.28, 10.91, 46.78], [5.33, 7.96, 46.75], [3.39, 11.77, 46.73], [1.24, 8.58, 46.72], [2.28, 7.92, 44.9], [0.28, 11.74, 44.91], [4.4, 8.7, 44.83], [4.35, 10.95, 44.85], [3.29, 11.61, 43.03], [1.33, 8.73, 43.02], [1.2, 10.99, 42.99], [5.41, 7.87, 42.97], [4.37, 10.91, 41.12], [2.24, 7.96, 41.09], [0.3, 11.77, 41.07], [4.33, 8.58, 41.06], [5.38, 7.92, 39.24], [3.37, 11.74, 39.25], [1.31, 8.7, 39.17], [1.25, 10.95, 39.19], [0.2, 11.61, 37.37], [4.42, 8.73, 37.35], [4.29, 10.99, 37.33], [2.31, 7.87, 37.31], [1.37, 10.89, 35.53], [5.34, 7.96, 35.39], [3.46, 11.78, 35.37], [1.25, 8.56, 35.4], [2.37, 7.76, 33.68], [0.36, 11.81, 33.73], [4.47, 8.68, 33.35], [4.49, 10.93, 33.57], [3.73, 11.51, 31.52], [1.58, 9.01, 32.1], [1.51, 11.19, 31.91], [4.97, 7.71, 31.31]], "relaxed_positions_A": [[4.9, 2.94, 7.79], [5.08, 4.74, 8.92], [5.09, 7.51, 10.02], [2.02, 3.93, 9.11], [4.99, 1.71, 10.47], [4.45, 4.7, 11.2], [1.82, 1.35, 11.33], [2.81, 6.13, 11.7], [3.12, 0.0, 12.53], [0.05, 5.98, 13.54], [0.0, 0.0, 13.63], [3.15, 3.08, 13.71], [6.15, 9.05, 14.79], [0.13, 3.16, 15.07], [4.77, 7.72, 15.91], [1.51, 4.5, 16.19], [1.6, 7.63, 17.26], [4.64, 4.55, 17.34], [1.6, 1.48, 17.42], [1.51, 4.61, 18.49], [4.77, 1.39, 18.78], [0.13, 5.95, 19.61], [6.15, 0.06, 19.89], [3.15, 6.03, 20.97], [3.1, 0.0, 21.05], [0.05, 3.08, 21.12], [3.05, 9.05, 22.2], [3.22, 3.16, 22.48], [1.68, 7.72, 23.32], [4.6, 4.5, 23.6], [4.62, 7.59, 24.71], [1.57, 4.49, 24.78], [4.7, 1.48, 24.83], [4.65, 4.56, 25.94], [1.56, 1.58, 26.27], [3.27, 5.81, 27.14], [3.04, 0.08, 27.06], [0.2, 6.06, 28.23], [0.15, 18.1, 28.53], [3.12, 2.97, 28.87], [0.27, 10.22, 29.05], [0.62, 8.39, 30.22], [1.81, 12.05, 7.79], [1.99, 13.85, 8.92], [2.0, 16.62, 10.02], [5.11, 13.04, 9.11], [1.9, 10.82, 10.47], [1.36, 13.8, 11.2], [4.91, 10.46, 11.33], [5.9, 15.24, 11.7], [0.03, 9.11, 12.53], [3.15, 15.08, 13.54], [3.1, 9.11, 13.63], [0.05, 12.19, 13.71], [3.05, 18.16, 14.79], [3.22, 12.27, 15.07], [1.68, 16.82, 15.91], [4.6, 13.61, 16.19], [4.69, 16.74, 17.26], [1.55, 13.66, 17.34], [4.69, 10.59, 17.42], [4.6, 13.72, 18.49], [1.68, 10.5, 18.78], [3.22, 15.06, 19.61], [3.05, 9.16, 19.89], [0.05, 15.14, 20.97], [0.0, 9.11, 21.05], [3.15, 12.19, 21.12], [6.15, 18.16, 22.2], [0.13, 12.27, 22.48], [4.77, 16.82, 23.32], [1.51, 13.61, 23.6], [1.56, 16.74, 24.68], [4.69, 13.53, 24.83], [1.56, 10.57, 24.88], [1.6, 13.66, 25.87], [4.59, 10.5, 26.13], [0.26, 14.91, 27.12], [5.96, 9.21, 27.18], [3.38, 15.03, 28.12], [3.38, 9.23, 28.96], [0.39, 13.42, 30.3], [3.38, 18.06, 29.21], [2.16, 16.6, 30.25], [2.2, 17.02, 52.72], [0.13, 14.05, 52.65], [3.97, 18.05, 51.88], [1.95, 15.0, 52.01], [3.28, 14.0, 50.61], [1.38, 17.77, 50.7], [5.45, 14.72, 50.62], [5.39, 17.02, 50.52], [4.33, 17.68, 48.72], [2.35, 14.82, 48.69], [2.23, 17.08, 48.7], [0.24, 13.94, 48.68], [5.4, 16.98, 46.81], [3.27, 14.02, 46.78], [1.33, 17.83, 46.76], [5.36, 14.64, 46.75], [0.22, 13.99, 44.93], [4.4, 17.8, 44.94], [2.34, 14.77, 44.86], [2.28, 17.02, 44.88], [1.23, 17.68, 43.06], [5.45, 14.8, 43.04], [5.32, 17.06, 43.02], [3.34, 13.93, 43.0], [2.31, 16.98, 41.15], [0.17, 14.02, 41.12], [4.42, 17.83, 41.1], [2.27, 14.64, 41.09], [3.31, 13.99, 39.27], [1.31, 17.8, 39.28], [5.43, 14.77, 39.2], [5.38, 17.02, 39.22], [4.32, 17.68, 37.4], [2.36, 14.8, 37.38], [2.23, 17.06, 37.36], [0.25, 13.93, 37.34], [5.38, 17.02, 35.49], [3.27, 14.03, 35.41], [1.26, 17.93, 35.54], [5.36, 14.69, 35.45], [0.31, 14.06, 33.64], [4.3, 17.81, 33.63], [2.5, 14.79, 33.34], [2.19, 17.04, 33.71], [1.2, 17.81, 31.89], [4.94, 15.18, 32.43], [5.26, 17.21, 31.68], [3.45, 13.86, 31.38], [0.14, 4.88, 52.72], [4.25, 1.9, 52.65], [1.91, 5.91, 51.88], [6.07, 2.86, 52.01], [1.22, 1.85, 50.61], [5.5, 5.63, 50.7], [3.39, 2.58, 50.62], [3.33, 4.88, 50.52], [2.27, 5.53, 48.72], [0.29, 2.68, 48.69], [0.17, 4.94, 48.7], [4.36, 1.79, 48.68], [3.34, 4.83, 46.81], [1.2, 1.87, 46.78], [5.45, 5.69, 46.76], [3.3, 2.5, 46.75], [4.35, 1.84, 44.93], [2.34, 5.66, 44.94], [0.28, 2.62, 44.86], [0.22, 4.87, 44.88], [5.35, 5.53, 43.06], [3.39, 2.65, 43.04], [3.26, 4.91, 43.02], [1.28, 1.79, 43.0], [0.25, 4.83, 41.15], [4.3, 1.87, 41.12], [2.36, 5.69, 41.1], [0.2, 2.5, 41.09], [1.25, 1.84, 39.27], [5.43, 5.66, 39.28], [3.37, 2.62, 39.2], [3.31, 4.87, 39.22], [2.26, 5.53, 37.4], [0.29, 2.65, 37.38], [0.17, 4.91, 37.36], [4.37, 1.79, 37.34], [3.3, 4.84, 35.45], [1.16, 1.94, 35.4], [5.4, 5.7, 35.42], [3.28, 2.51, 35.44], [4.34, 1.87, 33.62], [2.21, 5.47, 33.46], [0.29, 2.69, 33.36], [0.02, 4.94, 33.44], [5.4, 5.25, 31.33], [2.83, 2.87, 32.31], [3.13, 4.9, 31.45], [1.11, 1.79, 31.38], [4.26, 10.95, 52.72], [2.19, 7.97, 52.65], [6.03, 11.98, 51.88], [4.01, 8.93, 52.01], [5.34, 7.92, 50.61], [3.44, 11.7, 50.7], [1.33, 8.65, 50.62], [1.27, 10.95, 50.52], [0.21, 11.61, 48.72], [4.41, 8.75, 48.69], [4.29, 11.01, 48.7], [2.3, 7.87, 48.68], [1.28, 10.9, 46.81], [5.33, 7.95, 46.78], [3.39, 11.76, 46.76], [1.23, 8.57, 46.75], [2.28, 7.91, 44.93], [0.28, 11.73, 44.94], [4.4, 8.69, 44.86], [4.35, 10.95, 44.88], [3.29, 11.61, 43.06], [1.32, 8.72, 43.04], [1.2, 10.98, 43.02], [5.41, 7.86, 43.0], [4.37, 10.9, 41.15], [2.23, 7.95, 41.12], [0.3, 11.76, 41.1], [4.33, 8.57, 41.09], [5.38, 7.91, 39.27], [3.37, 11.73, 39.28], [1.31, 8.69, 39.2], [1.25, 10.95, 39.22], [0.2, 11.61, 37.4], [4.42, 8.72, 37.38], [4.29, 10.98, 37.36], [2.31, 7.86, 37.34], [1.36, 10.9, 35.55], [5.34, 7.96, 35.4], [3.45, 11.78, 35.4], [1.25, 8.55, 35.42], [2.39, 7.77, 33.67], [0.34, 11.8, 33.74], [4.5, 8.67, 33.31], [4.47, 10.92, 33.6], [3.73, 11.5, 31.54], [1.57, 9.0, 32.1], [1.49, 11.19, 31.92], [4.99, 7.72, 31.26]], "largest_force_eV_per_A": 0.018}, "notes_on_the_results": {"warnings": ["The slab of Ba₃P₄ carries a field, by which its levels are put 0.45 eV higher at the interface than in its middle. The values are less sure for that.", "Alone, the slab of Ba₃P₄ has states deep in its gap, as a face that isn't fully reconstructed does. Its bare levels, the dipole and the work may therefore be far from a real surface's, and so may the line-up where the crystals hardly bond.", "The joined cell has rearranged, moving an atom of P in Ba₃P₄ by 2.2 Å, and another search could end elsewhere.", "Alone, the slab of Ba₃P₄ has rearranged, moving an atom of P by 2.4 Å. Its bare levels are that slab's, and the work is measured against it.", "The method joins the film to the table's slab again only where under 0.5 J/m² of work is left, so this joined cell is the search's own, and may not be the lowest. A lower one would have a higher work, and could have another line-up and dipole.", "The comparison with measurements had each search's own bare slabs and joined cell, so it doesn't test a work that is found this way."]}, "run_times": ["structure search with the learned potential PET-MAD and D3 (228 atoms): 661 s on 16 vCPUs (AMD EPYC).", "r²SCAN+rVV10 potentials and edges of a bulk crystal in our DFT code, 2 runs (12 to 14 atoms): 18 to 20 s each on 16 vCPUs (AMD EPYC, Intel Xeon).", "HSE06 band edges of a bulk crystal in our DFT code, 2 runs (12 to 14 atoms): 19 to 51 s each on 16 vCPUs (AMD EPYC).", "r²SCAN+rVV10 relaxation of a slab in our DFT code (228 atoms): 917 s on 60 vCPUs (AMD EPYC).", "r²SCAN+rVV10 single point of a slab in our DFT code (228 atoms): 308 s on 60 vCPUs (AMD EPYC).", "r²SCAN+rVV10 relaxation of a slab in our DFT code, 2 runs (84 to 144 atoms): 354 to 391 s each on 16 vCPUs (Intel Xeon).", "r²SCAN+rVV10 single point of a slab in our DFT code, 2 runs (84 to 144 atoms): 133 to 291 s each on 16 vCPUs (Intel Xeon).", "r²SCAN+rVV10 single point of the table's slab in our DFT code (84 atoms): 169 s on 16 vCPUs (Intel Xeon).", "HSE06 band edges of Ba₃P₄, at listed points and over the zone, in our DFT code (14 atoms): 31 s on 16 vCPUs (AMD EPYC).", "HSE06 band edges of Cu₂GeS₃, at listed points and over the zone, in our DFT code (12 atoms): 30 s on 16 vCPUs (AMD EPYC)."]}